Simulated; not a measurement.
{"formula": "Ti4VIr5", "space_group": "Pmmm", "property": "orbital make-up of the electronic states", "method": {"name": "r²SCAN, with Löwdin's projections of the states", "program": "our DFT code", "known_error": "In our tests on 61 crystals, our DFT code and VASP agreed within 0.05 eV on a centre and 1 point on a share nine times in ten, but another choice of orbitals often changes a share by 10 to 60% of itself, and typically moves a centre by 0.1 eV, or by 0.3 for an early metal's d and 0.7 for a metal's p."}, "notes": ["Our DFT code projects the states on free atoms' orbitals, made orthogonal by Löwdin's method, and our own script averages over energy, so counts and shares are approximate.", "A shell's centre is the mean energy of the middle 80% of its filled states, over all its element's atoms, and its marks are the means around their 10% and 90% points. Its count includes its share of the bonds, so a formally empty shell has one too.", "Energies are from the Fermi level, and states are counted down to −12 eV, or −17 for Ti 3d and V 3d. A shell may have gaps between its marks, so its centre is a mean and needn't be a level. Weight in a distant band can pull a mark far out, and the centre too.", "Densities of states are of both spins, and are converged to about 5%, except beside narrow peaks and in dips. Those at the Fermi level are averaged over about 0.1 eV, so beside a steep edge they take in its tail.", "The rest of the states lies in shells that aren't named, such as most elements' outer s, or in no orbital, as between the atoms. Most metals' empty p shells aren't projected on, so their neighbours' counts and shares take in part of that weight.", "These states are calculated without spin–orbit coupling, which would split Ir 5d.", "The remaining notes are on the crystal's structure and ground state.", "r²SCAN can give a metal moments that are too large, or that the real one lacks, and can choose the wrong order."], "caution": "The crystal's structure or ground state is in some doubt; see the notes after the results.", "values": {"filled_shells": {"Ti 3d": {"electrons_per_atom": 2.8, "centre_eV": -2.89, "lower_mark_eV": -5.5, "upper_mark_eV": -0.4}, "V 3d": {"electrons_per_atom": 3.8, "centre_eV": -2.58, "lower_mark_eV": -5.4, "upper_mark_eV": -0.5}, "Ir 5d": {"electrons_per_atom": 7.9, "centre_eV": -3.73, "lower_mark_eV": -5.5, "upper_mark_eV": -1.8}}, "states_at_the_fermi_level_per_eV_per_atom": 0.56, "mean_states_per_eV_per_atom_in_ranges_from_the_fermi_level": {"−1.5 to 0 eV": 0.57, "−0.3 to 0 eV": 0.57, "0 to 0.3 eV": 0.77, "0 to 1.5 eV": 1.3}, "shares_at_the_fermi_level_percent": {"Ti 3d": 59, "Ir 5d": 20, "V 3d": 11, "the rest": 10}, "states_at_the_fermi_level_per_eV_per_atom_of_its_element": {"Ti 3d": 0.83, "V 3d": 0.63, "Ir 5d": 0.22}}, "structure": {"cell": {"a": 2.899, "b": 5.9, "c": 17.086}, "sites": [["Ti", "4u", 0, 0.2288, 0.1974], ["Ti", "4u", 0, 0.2601, 0.3984], ["V", "2m", 0, 0.2848, 0], ["Ir", "1d", 0.5, 0, 0.5], ["Ir", "1h", 0.5, 0.5, 0.5], ["Ir", "2s", 0.5, 0, 0.0846], ["Ir", "2s", 0.5, 0, 0.308], ["Ir", "2t", 0.5, 0.5, 0.1083], ["Ir", "2t", 0.5, 0.5, 0.2901]], "relaxed_in": "r²SCAN", "starting_structure": "a guess, made by putting other elements into a known structure and scaling its cell"}, "ground_state": {"method": "r²SCAN", "program": "our DFT code", "energy_above_hull_meV_per_atom": 46, "magnetic_order": "ferromagnetic", "kind_of_order_is_decided_in_this_method": false}, "notes_on_the_results": {"notes": ["Within 1.5 eV of the Fermi level the density of states, per eV and atom and averaged over about 0.1 eV, is highest (1.67) at +0.95 eV. Within 1.5 eV of the Fermi level it is lowest (0.50) at −0.80 eV.", "The remaining notes are on the crystal's structure and ground state.", "The crystal's relaxation began in space group P4/mmm with 10 atoms in the primitive cell, and didn't keep that symmetry.", "The magnetic order is undecided, since the lowest states are too close to rank with confidence."]}, "run_times": {"this_property": ["Our DFT code, r²SCAN single point with density of states (40 atoms, 192 k-points, 828-point k-mesh for the density of states, spin-polarised): 17 min on 16 vCPUs (AMD EPYC)."]}}